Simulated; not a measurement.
{"film": "amorphous Ga–Zn oxide (Ga:Zn = 5:1)", "defect": "an oxygen vacancy", "series": "Oxygen vacancies in amorphous Ga–Zn oxide (Ga:Zn = 5:1), from site to site", "method": "Plane-wave PAW DFT in our DFT code, at the one k-point (¼, ¼, ¼) and at the film's own fixed lattice. r²SCAN found the structures, with the middle of a smooth cutoff at 330 eV in the searches and then at 540 eV. HSE06, DD-PBE0 and HISS are single points at those structures, at 510 eV. DD-PBE0 has 1/ε∞ = 0.309 of exact exchange, by the film's calculated ε∞, and HISS is a double range-separated hybrid. An even number of electrons was relaxed without spin, and then tested for a lower magnetic state in r²SCAN, but in the hybrids only at saddles with a narrow gap. \"HSE06, relaxed\" is no single point, but has each structure converged again in HSE06. At each charge DFT relaxed starting structures about the site, and for a full shell that stayed there a learned potential proposed more. The lowest form at the site was taken, which needn't be the lowest in the cell. Where hops were searched, it then settled, step by step, into any lower minimum that it reaches with its electrons kept, either over less than 0.2 eV or, if that minimum is no hop away, by a way no higher than its lowest hop. Values are for the settled form unless they say otherwise. A vacancy lies at that O site of the perfect film which is left over when all O are matched to those by the least movement, so it can move while trapped electrons stay on some of the same metals. An ionised one often settles at another site, and its main level then includes that move. Annealing, which wasn't done, would let an ionised one find lower sites and the glass close up further about it, and so raise its levels. A hop moves an O or H by over 1.5 Å to another site, or changes what an H is bonded to. It keeps any trapped electrons at every minimum and saddle on its way, and in r²SCAN has a barrier back of at least 0.15 eV. Its barrier is r²SCAN's highest saddle over the start, with no zero-point energy or correction for images. Where it has several, those within 0.1 eV of that one were tested too, and some lower ones, as where its prefactor is large. Its rate adds the waiting time over any of them that lengthens the wait by a quarter or more in some method. An untested one may still be the slowest. A rate is along that one way, and counts no time in any minimum but the start. A hop's end may fall further. A single hop may be undone, so these aren't the activation energies of diffusion. Climbing-image nudged elastic bands (NEBs) ran towards the likeliest neighbouring minima. A saddle was sought at each hump, and any that converged was relaxed down both sides, until saddles, or NEBs with no hump, joined the two ends, or a few rounds had run. The lowest hops found are given, with each sort of end in turn. Rates are from harmonic transition-state theory with quantum modes and no thermal expansion, times Skodje and Truhlar's tunnelling factor for a parabolic barrier. A prefactor is one saddle's rate divided by exp(−barrier/kT), so it includes the zero-point energy, which the barrier leaves out. Every method's rate has r²SCAN's prefactor, in which any other mode within 15 cm⁻¹ of zero counts as 15. The modes are the whole cell's, at the lower cutoff. Structures and charges are r²SCAN's. In, Ga and Zn count as bonded to O within 2.65, 2.35 and 2.5 Å, and to H within 2.45, 2.2 and 2.25. A bond to O is broken or made if it passes that by 0.15 Å on both sides. Coordinates are in Å from the O, the vacant site, the H or the middle of two H.", "film's_making": "The film is modelled by 8 cubic, periodic and stoichiometric cells of 174 atoms, with no surface and no hydrogen of their own. A learned potential cooled each from a melt, at 10 K/ps from 1,900 to 700 K, at no pressure. r²SCAN relaxed the cells to zero pressure, though a cube keeps a shear stress of about 1 GPa, and aged them: it put a vacancy (neutral, and +2) or a proton at each O, or a hydride beside each metal atom, relaxed, undid that and relaxed again, and kept any form that was over 0.04 eV lower with no O–O or metal–metal bond. A wider search can still find lower ones. A sputtered or ALD film isn't made so, and its structure may differ.", "known_errors": "At 34 sites r²SCAN's search was repeated with twice the effort and another seed. Of their 50 lowest barriers, 37 stayed within 0.05 eV. The rest moved by a median of 24%, and three several-fold, mostly as the defect began in another form. At the full cutoff and with opposite finite differences, 12 hops' r²SCAN prefactors moved by 0.08 of a decade (root mean square; 20%), but the harmonic approximation itself wasn't tested. Converged again in cells eight times as large, in r²SCAN at the lower cutoff, 61 barriers moved by 0.10 eV (root mean square; 12% of their mean), and most where the defect rearranges the film widely. Nine more had saddles whose filled level lay over r²SCAN's conduction edge or within 0.3 eV of it, and at least four of those ionised. Even with their electrons kept at the defect, the nine fell by 25% on average (17% in HSE06 at those structures), and two by over 75%. At the same structures, 31 r²SCAN barriers differed in VASP by 0.05 eV (root mean square; 6%). Against the RPA at the same structures, 36 barriers of defects with H were on average 12% lower in r²SCAN, and 7 to 8% in HSE06 and DD-PBE0, while HISS's scattered by 12%. For 24 of bare vacancies, the root mean square difference was 5% in HSE06 and DD-PBE0, 10% in r²SCAN and 14% in HISS. ", "lab_check": "We found no measured barrier or rate that is known to be this defect's, so these values are unchecked. Models of films' anneals and transistors' drift that were built on like calculations have missed their tests against measurements.", "cell": {"atoms": "Ga60 Zn12 O102", "side_Å": 12.77, "film's_density_g/cm³": 5.2}, "site": "cell 1, site 154 (Ga3), an O that was chosen at random, apart from its cell's others, but its defect then led to a lower form of the cell, in which it needn't be a typical one", "charges": [{"charge": "+2", "start": {"vacant_O_site_in_the_perfect_film": {"its_metals_(and_how_many_O_each_has)": "Ga at 1.87 Å (4 O), Ga at 1.92 Å (4 O), Ga at 1.93 Å (5 O)", "Bader_charge_e": -1.31, "electron's_potential_energy_over_the_mean_at_O_eV": -0.31}}, "search": "14 relaxations at neighbouring places, 26 NEBs and 23 saddles", "hops": [{"hop": "the vacancy moves", "saddles_on_the_way": 1, "film's_change": {"furthest_move": "O by 2.24 Å", "move_over_0.5_Å": "3 O, 1 Ga and 1 Zn", "bonds_broken": "3 Ga–O and 2 Zn–O", "bonds_made": "2 Ga–O and 1 Zn–O"}, "saddle": {"its_unstable_mode_moves_most": "O", "moving_O's_metals": "Ga at 1.77 Å (4 O), Zn at 1.90 Å (3 O)", "atoms_within_3.5_Å_of_the_moving_O_xyz": "O 0.00 0.00 0.00; Ga -0.98 -1.45 0.20; Zn -0.22 1.89 -0.04; Ga 1.06 -0.20 2.27; O 2.39 -0.35 0.94; O 0.11 -2.67 1.04; O -0.65 0.38 2.77; Ga 2.70 1.25 0.07; O -1.87 2.19 -0.85; O 1.50 2.52 0.77; O -2.57 -1.12 1.21; O -3.11 -0.30 -1.44", "imaginary_wavenumber_cm⁻¹": 121}, "end": {"metals_about_the_emptied_site": "Ga3Zn"}, "end_over_the_start_eV": {"r²SCAN": -1.33, "HSE06": -1.36, "DD-PBE0": -1.36, "HISS": -1.35, "HSE06, relaxed": -1.37}, "barrier_eV": {"r²SCAN": 0.26, "HSE06": 0.22, "DD-PBE0": 0.21, "HISS": 0.14, "HSE06, relaxed": 0.23}, "barrier's_range_across_methods": {"eV": 0.12, "percent_of_their_mean": 56}, "zero-point_change_eV": 0.02, "rates": {"100 °C": {"prefactor_THz": 2.4, "log10_of_the_rate_per_second": {"r²SCAN": 8.8, "HSE06": 9.4, "DD-PBE0": 9.6, "HISS": 10.4, "HSE06, relaxed": 9.2}, "range_in_decades": 1.6}, "250 °C": {"prefactor_THz": 2.8, "log10_of_the_rate_per_second": {"r²SCAN": 9.9, "HSE06": 10.3, "DD-PBE0": 10.5, "HISS": 11.1, "HSE06, relaxed": 10.2}, "range_in_decades": 1.2}, "400 °C": {"prefactor_THz": 2.9, "log10_of_the_rate_per_second": {"r²SCAN": 10.5, "HSE06": 10.8, "DD-PBE0": 10.9, "HISS": 11.4, "HSE06, relaxed": 10.7}, "range_in_decades": 0.9}}}, {"hop": "the vacancy moves", "saddles_on_the_way": 1, "film's_change": {"furthest_move": "O by 2.65 Å", "move_over_0.5_Å": "3 O, 1 Ga and 1 Zn", "bonds_broken": "3 Ga–O and 1 Zn–O", "bonds_made": "1 Ga–O and 1 Zn–O"}, "saddle": {"its_unstable_mode_moves_most": "O", "moving_O's_metals": "Ga at 1.77 Å (4 O), Ga at 1.82 Å (4 O)", "atoms_within_3.5_Å_of_the_moving_O_xyz": "O 0.00 0.00 0.00; Ga 0.07 0.14 -1.76; Ga -0.75 0.66 1.52; Ga 1.35 -1.56 1.49; O 0.07 -0.70 2.49; O -2.31 -1.07 0.62; O 2.63 -0.80 0.32; O -1.78 0.26 -2.16; O 1.74 0.69 -2.26; Ga -2.95 -0.04 -0.79; O -0.13 2.27 2.18; O 0.36 -1.34 -3.01; Ga -1.76 -2.82 0.14; O -3.07 1.65 -0.04", "imaginary_wavenumber_cm⁻¹": 51}, "end": {"metals_about_the_emptied_site": "Ga4"}, "end_over_the_start_eV": {"r²SCAN": 0.26, "HSE06": 0.21, "DD-PBE0": 0.23, "HISS": 0.24, "HSE06, relaxed": 0.22}, "barrier_eV": {"r²SCAN": 0.56, "HSE06": 0.5, "DD-PBE0": 0.49, "HISS": 0.45, "HSE06, relaxed": 0.5}, "barrier's_range_across_methods": {"eV": 0.11, "percent_of_their_mean": 23}, "zero-point_change_eV": 0.01, "rates": {"100 °C": {"prefactor_THz": 2.3, "log10_of_the_rate_per_second": {"r²SCAN": 4.8, "HSE06": 5.7, "DD-PBE0": 5.8, "HISS": 6.4, "HSE06, relaxed": 5.6}, "range_in_decades": 1.5}, "250 °C": {"prefactor_THz": 2.7, "log10_of_the_rate_per_second": {"r²SCAN": 7.1, "HSE06": 7.6, "DD-PBE0": 7.7, "HISS": 8.1, "HSE06, relaxed": 7.6}, "range_in_decades": 1.1}, "400 °C": {"prefactor_THz": 2.8, "log10_of_the_rate_per_second": {"r²SCAN": 8.3, "HSE06": 8.7, "DD-PBE0": 8.8, "HISS": 9.1, "HSE06, relaxed": 8.7}, "range_in_decades": 0.8}}}, {"hop": "the vacancy moves", "saddles_on_the_way": 2, "film's_change": {"furthest_move": "O by 2.98 Å", "move_over_0.5_Å": "7 O, 4 Ga and 2 Zn", "bonds_broken": "2 Ga–O and 2 Zn–O", "bonds_made": "5 Ga–O and 2 Zn–O"}, "saddle": {"its_unstable_mode_moves_most": "O", "moving_O's_metals": "Ga at 1.77 Å (4 O), Ga at 1.86 Å (5 O)", "atoms_within_3.5_Å_of_the_moving_O_xyz": "O 0.00 0.00 0.00; Ga -1.33 1.11 0.36; Ga 0.94 -1.59 -0.16; O -0.22 -1.83 -1.85; O -2.51 -0.95 -0.45; O 2.49 -0.90 -0.98; O 2.10 -1.18 1.46; O 2.03 1.69 1.04; O -0.57 2.51 1.25; Ga -0.15 -0.27 -2.86; Ga 2.98 0.18 0.53; Ga 0.73 1.88 2.48; O -2.72 0.83 1.55; Ga -1.79 -2.74 -1.15", "imaginary_wavenumber_cm⁻¹": 128}, "end": {"metals_about_the_emptied_site": "Ga2Zn"}, "end_over_the_start_eV": {"r²SCAN": -0.46, "HSE06": -0.43, "DD-PBE0": -0.35, "HISS": -0.13, "HSE06, relaxed": -0.49}, "barrier_eV": {"r²SCAN": 1.03, "HSE06": 1.15, "DD-PBE0": 1.26, "HISS": 1.46, "HSE06, relaxed": 1.16}, "barrier's_range_across_methods": {"eV": 0.43, "percent_of_their_mean": 36}, "zero-point_change_eV": -0.1, "rates": {"100 °C": {"prefactor_THz": 230.0, "log10_of_the_rate_per_second": {"r²SCAN": 0.5, "HSE06": -1.2, "DD-PBE0": -2.7, "HISS": -5.4, "HSE06, relaxed": -1.3}, "range_in_decades": 5.9}, "250 °C": {"prefactor_THz": 150.0, "log10_of_the_rate_per_second": {"r²SCAN": 4.3, "HSE06": 3.1, "DD-PBE0": 2.0, "HISS": 0.1, "HSE06, relaxed": 3.0}, "range_in_decades": 4.2}, "400 °C": {"prefactor_THz": 120.0, "log10_of_the_rate_per_second": {"r²SCAN": 6.4, "HSE06": 5.5, "DD-PBE0": 4.7, "HISS": 3.2, "HSE06, relaxed": 5.4}, "range_in_decades": 3.2}}}]}, {"charge": "0", "start": {"vacant_O_site_in_the_perfect_film": {"its_metals_(and_how_many_O_each_has)": "Ga at 1.87 Å (4 O), Ga at 1.92 Å (4 O), Ga at 1.93 Å (5 O)", "Bader_charge_e": -1.31, "electron's_potential_energy_over_the_mean_at_O_eV": -0.31}, "trapped_electrons": {"of_the_highest_filled_level": "Ga with 3 O has 22% (and gains 0.63 e), Ga with 3 O has 21% (and gains 0.62 e)", "closest_of_those_metals": "Ga–Ga at 2.55 Å, against 3.27 in the perfect film"}}, "search": "15 relaxations at neighbouring places, 13 NEBs and 14 saddles", "ionising": "It can give electrons to the conduction band. In r²SCAN the lowest such way found has its top 2.08 eV over the start. That is only an upper bound, and has no rate, since the band lies well over its true edge at this k-point. That way is lower than any hop that was found at this charge, so in r²SCAN it would probably ionise first.", "hops": [{"hop": "the vacancy moves", "saddles_on_the_way": 1, "film's_change": {"furthest_move": "O by 3.18 Å", "move_over_0.5_Å": "1 O and 3 Ga", "bonds_broken": "2 Ga–O and 2 Zn–O", "bonds_made": "3 Ga–O"}, "saddle": {"its_unstable_mode_moves_most": "O", "moving_O's_metals": "Ga at 1.91 Å (4 O), Ga at 1.95 Å (4 O), Zn at 2.01 Å (4 O)", "atoms_within_3.5_Å_of_the_moving_O_xyz": "O 0.00 0.00 0.00; Ga -1.53 0.42 -1.06; Ga 0.11 -1.57 1.15; Zn 0.64 1.45 1.23; O 0.56 -0.34 2.55; O -2.40 -1.10 -0.44; O -1.02 0.76 -2.88; O -1.53 -1.77 2.18", "imaginary_wavenumber_cm⁻¹": 184}, "end": {"trapped_electrons": {"of_the_highest_filled_level": "Ga with 3 O has 24% (and gains 0.76 e), Zn with 3 O has 18% (and gains 0.45 e)", "closest_of_those_metals": "Ga–Zn at 2.59 Å, against 3.44 in the perfect film"}, "metals_about_the_emptied_site": "GaZn2"}, "end_over_the_start_eV": {"r²SCAN": 0.24, "HSE06": 0.27, "DD-PBE0": 0.34, "HISS": 0.43, "HSE06, relaxed": 0.27}, "barrier_eV": {"r²SCAN": 2.25, "HSE06": 2.57, "DD-PBE0": 2.88, "HISS": 3.27, "HSE06, relaxed": 2.57}, "barrier's_range_across_methods": {"eV": 1.02, "percent_of_their_mean": 38}, "zero-point_change_eV": -0.11, "rates": {"100 °C": {"prefactor_THz": 820.0, "log10_of_the_rate_per_second": {"DD-PBE0": -23.9, "HISS": -29.3, "HSE06, relaxed": -19.8}, "range_in_decades": 9.5}, "250 °C": {"prefactor_THz": 500.0, "log10_of_the_rate_per_second": {"DD-PBE0": -13.0, "HISS": -16.8, "HSE06, relaxed": -10.0}, "range_in_decades": 6.8}, "400 °C": {"prefactor_THz": 400.0, "log10_of_the_rate_per_second": {"DD-PBE0": -6.9, "HISS": -9.9, "HSE06, relaxed": -4.6}, "range_in_decades": 5.3}}, "notes": ["At the saddle, in r²SCAN and HSE06, the highest filled level lies over the conduction edge or within 0.3 eV of it, so in a larger cell the band may take its electrons.", "At the saddle, in DD-PBE0 and HISS, two electrons are unpaired, though the structure was found without spin.", "At the saddle, the program warns of gap_may_close in HSE06 and relaxed HSE06."]}], "notes": ["Its first way out only rearranged the O about it, while its electrons stayed on the same two metals. The search went on past such minima, and counted them as its own site."]}], "note_on_the_runs": "A run of rough relaxations has up to four, with the time of all and the steps of the longest.", "run_times": ["rough r²SCAN relaxations of a search, in our DFT code, 8 runs (173 atoms): 251 to 1,332 s each on 4 vCPUs (AMD EPYC, Intel Xeon).", "rough r²SCAN bands, with their saddles and descents, in our DFT code, 39 runs (173 atoms): 208 to 7,388 s each on 4 vCPUs (AMD EPYC, Intel Xeon).", "r²SCAN saddle search and single point, in our DFT code, 5 runs (173 atoms): 203 to 385 s each on 8 vCPUs (AMD EPYC).", "single points in HSE06, DD-PBE0, HISS, with the search for lower states, in our DFT code, 8 runs (173 atoms): 37 to 339 s each on one H100.", "HSE06 saddle search and single point, in our DFT code, 4 runs (173 atoms): 24 to 31 s each on one H100.", "r²SCAN relaxation and single point, in our DFT code, 4 runs (173 atoms): 190 to 482 s each on 8 vCPUs (AMD EPYC, AMD EPYC 9755, Intel Xeon).", "HSE06 relaxation and single point, in our DFT code, 4 runs (173 atoms): 23 to 28 s each on one H100.", "the whole cell's rough r²SCAN force constants, by finite differences, in our DFT code, 5 runs (173 atoms): 176 to 219 s each on one H100.", "the whole cell's rough r²SCAN force constants, by finite differences, in our DFT code (173 atoms): 4,147 s on 16 vCPUs (AMD EPYC)."]}